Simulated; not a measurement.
{"material": "amorphous Si₇₁Ta₂₉ oxide", "family": "silicate, aluminate and oxynitride glasses", "design": {"Al": 0, "Mg": 0, "Sr": 0, "La": 0, "Y": 0, "Sc": 0, "Ta": 29, "Ti": 0, "nitrogen": 0}, "nominal_atomic_percent": {"Si": 22.58, "Ta": 9.22, "O": 68.2}, "method": "One small cell of this glass, which a learned potential quenched from the melt. r²SCAN in the DFT code relaxed the atoms without spin, in a cell whose volume the potential had set, and HSE06 was run on the result. A gap lies between a cell's highest filled and lowest empty levels at Γ, so tail and defect states count. The formation energy is from the elements' crystals and O₂ and N₂ molecules, with no correction. The quench is many orders of magnitude faster than any real melt's, and the glass has no hydrogen or pores, so a deposited film may be denser or lighter. This composition may crystallise or unmix when it is really melted.", "check_against_measurements": "None of these values has been checked against measurements.", "atoms_in_the_cell": {"O": 56, "Si": 18, "Ta": 8}, "shows_crystalline_order": false, "formation_energy_ev_per_atom": -2.925, "r2scan_gap_ev": 4.137, "hse06_gap_ev": 5.281, "relaxation": {"converged": true, "steps": 7, "energy_change_ev": -0.179, "largest_force_left_ev_per_angstrom": 0.03}, "structure_from_the_learned_potential": {"cubic_cell_side_angstrom": 10.919, "positions_angstrom": {"O": [[4.868, 8.975, 3.717], [4.133, 3.455, 8.604], [7.798, 7.483, 9.971], [10.817, 5.418, 3.789], [6.583, 3.377, 2.532], [1.747, 0.893, 4.405], [8.669, 2.637, 7.774], [8.012, 1.118, 2.012], [5.543, 0.789, 0.664], [4.039, 8.28, 8.398], [1.452, 3.156, 5.781], [5.257, 9.361, 10.636], [8.571, 9.904, 6.805], [6.304, 6.56, 4.123], [2.997, 4.361, 10.762], [7.778, 2.416, 10.343], [2.747, 9.981, 9.88], [7.743, 3.466, 5.2], [10.022, 4.009, 6.039], [9.746, 7.683, 8.006], [6.917, 4.26, 8.493], [2.419, 5.245, 4.604], [0.67, 6.082, 6.945], [9.721, 5.638, 1.136], [7.773, 9.934, 9.656], [1.485, 5.962, 1.282], [3.257, 1.389, 6.52], [3.385, 1.741, 10.436], [1.387, 8.104, 8.506], [3.591, 2.867, 4.31], [5.403, 3.378, 0.087], [5.096, 10.577, 5.861], [9.311, 1.375, 5.686], [4.544, 7.901, 5.948], [4.879, 0.358, 8.409], [0.461, 3.888, 0.254], [9.21, 4.424, 9.725], [3.234, 7.51, 2.277], [10.028, 10.198, 1.896], [5.498, 4.521, 5.544], [6.032, 7.365, 1.341], [8.642, 10.364, 4.118], [2.325, 3.775, 2.329], [1.009, 9.376, 3.456], [2.911, 7.456, 10.576], [0.976, 8.472, 1.088], [4.559, 5.157, 3.076], [7.59, 9.484, 1.773], [5.739, 2.184, 6.792], [4.865, 5.903, 7.685], [9.966, 7.658, 2.764], [2.69, 9.589, 5.358], [8.339, 5.441, 3.303], [10.916, 10.231, 5.646], [0.177, 6.106, 9.668], [6.564, 7.974, 7.589]], "Si": [[5.005, 7.469, 7.415], [4.772, 0.905, 6.864], [9.336, 10.682, 5.576], [10.334, 5.054, 10.666], [2.184, 7.386, 1.077], [1.353, 10.262, 4.74], [0.26, 6.959, 8.284], [10.918, 8.903, 2.304], [2.739, 8.441, 9.314], [8.164, 3.399, 9.098], [8.901, 2.854, 6.166], [1.834, 4.432, 0.937], [2.512, 2.065, 5.244], [4.003, 3.242, 10.218], [9.718, 6.036, 2.722], [8.557, 10.586, 2.496], [4.29, 9.312, 5.201], [3.262, 4.301, 3.578]], "Ta": [[5.044, 7.213, 2.899], [6.939, 8.698, 0.184], [5.438, 4.074, 7.37], [6.712, 2.209, 0.996], [6.747, 4.614, 3.999], [0.681, 4.891, 5.454], [4.328, 0.083, 10.153], [8.147, 8.692, 8.281]]}}, "structure_relaxed_by_dft": {"cubic_cell_side_angstrom": 10.919, "positions_angstrom": {"O": [[4.845, 8.972, 3.726], [4.129, 3.543, 8.56], [7.703, 7.49, 9.927], [10.822, 5.433, 3.804], [6.529, 3.326, 2.567], [1.729, 0.9, 4.423], [8.724, 2.592, 7.774], [8.003, 1.086, 1.978], [5.523, 0.792, 0.667], [3.995, 8.283, 8.391], [1.445, 3.169, 5.797], [5.281, 9.385, 10.545], [8.59, 9.969, 6.813], [6.346, 6.523, 4.094], [3.003, 4.388, 10.737], [7.762, 2.364, 10.328], [2.731, 9.984, 9.907], [7.733, 3.479, 5.25], [10.03, 4.025, 6.033], [9.74, 7.727, 8.071], [6.967, 4.222, 8.48], [2.399, 5.224, 4.575], [0.657, 6.113, 6.961], [9.73, 5.634, 1.136], [7.83, 9.934, 9.704], [1.467, 5.935, 1.273], [3.258, 1.4, 6.511], [3.421, 1.777, 10.346], [1.367, 8.108, 8.542], [3.574, 2.862, 4.308], [5.409, 3.363, 0.058], [5.095, 10.573, 5.867], [9.337, 1.401, 5.624], [4.54, 7.893, 5.939], [4.864, 0.335, 8.393], [0.478, 3.856, 0.258], [9.233, 4.367, 9.748], [3.221, 7.464, 2.304], [10.042, 10.192, 1.906], [5.462, 4.501, 5.508], [5.973, 7.383, 1.378], [8.651, 10.361, 4.106], [2.361, 3.753, 2.301], [1.012, 9.358, 3.475], [2.91, 7.459, 10.607], [0.959, 8.446, 1.111], [4.57, 5.151, 3.07], [7.618, 9.462, 1.747], [5.742, 2.184, 6.83], [5.04, 5.953, 7.691], [9.943, 7.644, 2.772], [2.688, 9.607, 5.377], [8.343, 5.353, 3.265], [10.912, 10.238, 5.651], [0.159, 6.081, 9.67], [6.527, 8.16, 7.589]], "Si": [[5.03, 7.521, 7.426], [4.768, 0.914, 6.848], [9.343, 10.704, 5.559], [10.352, 5.022, 10.685], [2.164, 7.366, 1.109], [1.346, 10.269, 4.75], [0.235, 6.969, 8.313], [10.907, 8.891, 2.326], [2.721, 8.436, 9.347], [8.196, 3.344, 9.101], [8.926, 2.856, 6.169], [1.847, 4.412, 0.928], [2.496, 2.075, 5.247], [4.019, 3.291, 10.167], [9.718, 6.014, 2.731], [8.564, 10.573, 2.48], [4.278, 9.316, 5.214], [3.264, 4.292, 3.563]], "Ta": [[5.026, 7.212, 2.95], [6.905, 8.67, 0.184], [5.488, 4.093, 7.356], [6.693, 2.194, 0.989], [6.728, 4.579, 4.006], [0.687, 4.912, 5.468], [4.296, 0.099, 10.128], [8.15, 8.768, 8.298]]}}, "run_times": ["a learned potential's quench at 7 K/ps in LAMMPS, 4 melts to a run, 4 runs (396 to 403 atoms): 2,862 to 4,433 s each on 4 vCPUs (AMD EPYC, Intel Xeon).", "a learned potential's quench of 6 small cells in LAMMPS (82 atoms): 185 s on 4 vCPUs (Intel Xeon).", "r²SCAN relaxation, 6 runs (78 to 82 atoms): 28 to 66 s each on 16 vCPUs (AMD EPYC, Intel Xeon).", "r²SCAN single point, 6 runs (78 to 82 atoms): 5 to 11 s each on 16 vCPUs (AMD EPYC, Intel Xeon).", "HSE06 single point, 6 runs (78 to 82 atoms): 15 to 26 s each on 16 vCPUs (AMD EPYC, Intel Xeon)."]}